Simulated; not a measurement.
{"formula": "Sr7Pd4O15", "space_group": "Pc", "property": "Bader charges", "method": {"name": "r²SCAN, with Bader's analysis of the density", "program": "our DFT code", "known_error": "In our tests on over 100 crystals, our DFT code's and VASP's mean charges of an element differed by 0.01 e in the median, and by about 0.3 e at most, in perchlorates, where our DFT code's match a calculation with all the electrons."}, "notes": ["Sites are numbered by element in the order of the structure's list, and are given only where an element's atoms differ by 0.05 e or more.", "A Bader charge is not an oxidation state: in a salt it's usually smaller, and in an alloy it also counts how the atoms share the space.", "Our own script averages the atoms' charges, and gives any maximum of the density on a bond between two like atoms of a non-metal or metalloid to those atoms.", "The remaining notes are on the crystal's structure and ground state.", "In our tests on compounds of Rh, Ir, Pd, Pt or Au with oxygen or a halogen, the gap in r²SCAN was typically 30 to 50% narrower than HSE06's, which may itself be too wide."], "structure": {"cell": {"a": 6.88, "b": 9.805, "c": 10.871, "beta": 92.24}, "sites": [["Sr", "2a", 0, 0.0562, 0], ["Sr", "2a", 0.0111, 0.4415, 0.9428], ["Sr", "2a", 0.1653, 0.258, 0.2752], ["Sr", "2a", 0.3626, 0.3993, 0.6648], ["Sr", "2a", 0.5031, 0.2394, 0.9641], ["Sr", "2a", 0.6447, 0.1092, 0.2737], ["Sr", "2a", 0.8444, 0.2365, 0.671], ["Pd", "2a", 0.2261, 0.0738, 0.7496], ["Pd", "2a", 0.4204, 0.0945, 0.5415], ["Pd", "2a", 0.5859, 0.4198, 0.3974], ["Pd", "2a", 0.7801, 0.4259, 0.1881], ["O", "2a", 0.0522, 0.4898, 0.1812], ["O", "2a", 0.1435, 0.2269, 0.8523], ["O", "2a", 0.1581, 0.1696, 0.5935], ["O", "2a", 0.2956, 0.0545, 0.3817], ["O", "2a", 0.3294, 0.0798, 0.1281], ["O", "2a", 0.3583, 0.47, 0.9362], ["O", "2a", 0.4268, 0.2735, 0.4606], ["O", "2a", 0.4991, 0.3635, 0.2199], ["O", "2a", 0.5036, 0.1503, 0.7211], ["O", "2a", 0.6733, 0.0205, 0.4973], ["O", "2a", 0.7051, 0.4187, 0.8101], ["O", "2a", 0.716, 0.4375, 0.5596], ["O", "2a", 0.8376, 0.2679, 0.0805], ["O", "2a", 0.8377, 0.3219, 0.3456], ["O", "2a", 0.9617, 0.0038, 0.2546]], "relaxed_in": "r²SCAN", "starting_structure": "a guess, made by putting other elements into another crystal's structure, and relaxing or resizing it with learned potentials"}, "values": {"mean_charges_e": {"Sr": 1.62, "Pd": 1.41, "O": -1.13}, "charges_of_unlike_sites_e": {"O1": -1.22, "O2": -1.19, "O3": -1.05, "O4": -1.05, "O5": -1.15, "O6": -1.19, "O7": -0.99, "O8": -1.11, "O9": -1.14, "O10": -1.22, "O11": -1.12, "O12": -1.04, "O13": -1.22, "O14": -1.08, "O15": -1.21}, "mean_basin_volumes_Å3": {"Sr": 16.8, "Pd": 10.8, "O": 13.7}}, "ground_state": {"method": "r²SCAN", "program": "our DFT code", "energy_above_hull_meV_per_atom": 0, "magnetic_order": "none"}, "run_times": {"this_property": ["Our DFT code, r²SCAN single point with Bader charges (52 atoms, 60 k-points): 81 s on 16 vCPUs (AMD EPYC)."]}}